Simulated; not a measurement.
{"formula": "La4Rh", "space_group": "Pm", "property": "plasma frequency and Fermi velocity", "method": {"name": "r²SCAN", "program": "The DFT code and BoltzTraP2 26.3.1", "known_error": "In our tests on 28 metals, its plasma frequencies missed the measured ones by 13% in the median and were mostly too high, most of all in the magnets Fe and FeSn, at 1.7 and 2.6 times the measured."}, "notes": ["BoltzTraP2 interpolated the bands from 2354 irreducible k-points. The sums over the Fermi surface are at 300 K, without spin–orbit coupling. The plasma frequency is Drude's, unscreened. All electrons are taken to have one mean free path λ, which isn't calculated. Correlations that make electrons heavier are left out.", "These are the figures of the magnetic order that is given, and can change much with that order."], "caution": "The crystal's structure or ground state is in some doubt; see the notes after the results.", "values": {"plasma_frequency_eV": 1.57, "rms_fermi_velocity_1e5_m_per_s": 1.72, "resistivity_times_mean_free_path_1e-16_ohm_m2": 36.7, "lowest_plasma_frequency_eV": 1.53, "highest_plasma_frequency_eV": 1.61, "resistivity_times_mean_free_path_along_best_axis_1e-16_ohm_m2": 35.3, "resistivity_times_mean_free_path_along_worst_axis_1e-16_ohm_m2": 38.2, "spin_polarisation_of_current_percent": 3}, "structure": {"cell": {"a": 6.635, "b": 10.325, "c": 7.3, "beta": 90.53}, "sites": [["La", "1a", 0, 0, 0], ["La", "1a", 0.193, 0, 0.5024], ["La", "1b", 0.5041, 0.5, 0.5572], ["La", "1b", 0.6864, 0.5, 0.0788], ["La", "2c", 0.0084, 0.3191, 0.7113], ["La", "2c", 0.1739, 0.3189, 0.2136], ["La", "2c", 0.5197, 0.1776, 0.8751], ["La", "2c", 0.6728, 0.1815, 0.3728], ["Rh", "1a", 0.4172, 0, 0.17], ["Rh", "1a", 0.7719, 0, 0.67], ["Rh", "1b", 0.9299, 0.5, 0.4173]], "relaxed_in": "r²SCAN", "starting_structure": "a guess, made by putting other elements into another crystal's structure, and relaxing or resizing it with learned potentials"}, "ground_state": {"method": "r²SCAN", "program": "dft", "energy_above_hull_meV_per_atom": 21, "magnetic_order": "ferromagnetic", "kind_of_order_is_decided_in_this_method": false}, "notes_on_the_results": {"notes": ["The plasma frequency is 1.61 eV at 19° from [101], 1.58 at 23° from a and 1.53 along b, with a root mean square of 1.57.", "The resistivity times λ is 35.3 × 10⁻¹⁶ Ω m² at 15° from the normal to the ab plane, 36.6 at 15° from a and 38.2 along b, with a harmonic mean of 36.7.", "The mean plasma frequency is 1.13 eV for the majority spin and 1.10 eV for the minority spin, which add in squares. In these sums the two spins have 0.53 and 0.54 states per eV and atom, with root-mean-square velocities of 1.75 and 1.69 × 10⁵ m/s. With one relaxation time, the current's spin polarisation is 3%, in favour of the majority spin.", "The remaining notes are on the crystal's structure and ground state.", "The magnetic order is undecided, since the lowest states are too close to rank with confidence. DFT often gives a metal weak moments that the real one lacks, so this one's may not be real."]}, "run_times": {"this_property": ["r²SCAN single point with band energies, 14 runs (15 atoms, 180 k-points, spin-polarised): from 4.7 min to 20 min (both of those: bands at 320 k-points) on 16 vCPUs, summing to 2.1 h.", "BoltzTraP2, band interpolation and Boltzmann transport, 5 runs (15 atoms): from 3 s (24 bands, 52 irreducible k-points) to 33 s (26 bands, 2,354 irreducible k-points) on 4 vCPUs, summing to 54 s.", "Together these used 33 vCPU-hours."]}}